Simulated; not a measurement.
{"material": "P6₃/mmc BaAgSb(10-10) on P-4m2 CdZnTe₂(100) [zincblende (110)]", "family": "junctions of semiconductors and insulators", "design": {"substrate": "CdZnTe2", "film": "BaAgSb", "fit": 1}, "method": "One abrupt interface between two stoichiometric slabs in vacuum, at 0 K, with the film strained to the substrate. Indices are on the axes of each space group's standard setting. Each crystal was relaxed beforehand in r²SCAN+rVV10 in VASP. The learned potential PET-MAD ranked its faces and endings, and with D3 chose the arrangement, and but for magnetic metals and some other magnets set the film's thinning and inner displacements and each slab's far face, which DFT holds as they are. r²SCAN+rVV10 in our DFT code (PAW, 480 eV, dipole correction) relaxed up to 6 Å on each side of the interface, and the same atoms of each slab alone, for up to three pairs of endings. The values are those of the pair with the highest work of separation less the cost of its two cuts, which is the potential's less what the bare slabs gain in DFT. Band edges are those of the unstrained bulk crystals in HSE06, plus any spin–orbit shift from r²SCAN in VASP, lined up by the atoms' potentials in each slab's middle, and followed to the interface along any field there.", "check_against_measurements": {"summary": "The valence offsets were compared with published measurements on 103 pairs, whatever face was measured, and the conduction offsets on 40, many of them derived from measured gaps. They were 0.91 and 0.93 eV off (root mean square). Half of the valence offsets were within 0.38 eV, but 19 missed by over 1 eV, and the worst by 3.9 eV. Sorted afterwards, those with a face that is said to be made neutral by a partly filled plane, or with a warning of a field, did no better than predicting no change, and those with a gap of over 6 eV were about 1.2 eV off. The work and the dipole are unchecked. About a fifth of the library was added after this comparison: most of its magnets, ordered alloys and semimetals, every crystal of over 24 atoms, and those with Pr, Nd or a noble gas.", "properties": {"valence offset": {"bar": "missed, with a mean error in a change of 0.92 eV, against a bar of 0.35 and 1.76 for predicting no change", "least_change_taken_as_resolved": "0.95 eV"}, "conduction offset": {"bar": "missed, with a mean error in a change of 0.70 eV, against a bar of 0.35 and 1.42 for predicting no change", "least_change_taken_as_resolved": "0.95 eV"}}}, "warnings": ["Under this face, CdZnTe₂'s ordered cell has planes with unlike shares of Cd and Zn, where a random alloy's are alike. So its bare levels and the values belong to this ordering and ending, and needn't be the alloy's.", "CdZnTe₂ is a small ordered cell, which stands for a crystal whose mixed atoms are usually disordered. Its gap and band edges may differ from a random one's by a few tenths of an eV.", "Nothing tests how far the two crystals would react in time, or whether this interface could be grown. Other faces, endings or oxygen contents can give very different values."], "substrate": {"formula": "CdZnTe2", "space_group": "P-4m2", "lattice_lengths_A": [4.431, 4.431, 6.381], "face": "(100)", "cells_in_the_ending": 1, "outer_planes_before_relaxing": "CdTe, ZnTe at 2.2 Å", "on_the_relaxed_bare_face": "each element's outermost atom lies at a depth of 0.0 Å for Te, 0.7 Å for Cd and 2.3 Å for Zn", "hse06_gap_eV": 1.53, "r2scan_rvv10_gap_without_spin_orbit_coupling_eV": 1.36, "spin_orbit_coupling_included": true, "bare_ionisation_energy_eV": 5.32, "bare_electron_affinity_eV": 3.79}, "film": {"formula": "BaAgSb", "space_group": "P6_3/mmc", "lattice_lengths_A": [4.844, 4.844, 9.208], "face": "(10-10)", "cells_in_the_ending": 1, "outer_planes_before_relaxing": "Ag, Sb at 1.4 Å, Ba₂ at 2.8 Å", "on_the_relaxed_bare_face": "each element's outermost atom lies at a depth of 0.0 Å for Ag, 1.0 Å for Sb and 2.4 Å for Ba", "note": "The lattice lengths are the unstrained crystal's, and the bare levels the strained film's.", "hse06_gap_eV": 0.35, "r2scan_rvv10_gap_without_spin_orbit_coupling_eV": 0.26, "spin_orbit_coupling_included": true, "bare_ionisation_energy_eV": 3.52, "bare_electron_affinity_eV": 3.16}, "fit": "3 cells of BaAgSb(10-10) on 5 of CdZnTe₂(100), with [1-21-3] along [02-1], in 141.3 Å² and 208 atoms; the film is strained by +5.0% and +0.6% in the plane and −1.3% along its normal", "values": {"valence_offset_eV": 1.16, "conduction_offset_eV": -0.01, "work_of_separation_J_per_m2": 0.43, "shortest_distance_across_A": 2.68, "interface_dipole_eV": -0.64, "alignment": "between types I and II, as the two conduction edges are nearly level"}, "standard_errors": {"work_of_separation_J_per_m2": 0.03, "valence_offset_eV": 0.09, "conduction_offset_eV": 0.09, "interface_dipole_eV": 0.04, "shortest_distance_across_A": 0.08}, "definitions": {"valence_offset_eV": "The film's valence edge less the substrate's.", "conduction_offset_eV": "The film's conduction edge less the substrate's.", "work_of_separation_J_per_m2": "The energy to part the interface into two relaxed slabs, with the film still strained.", "shortest_distance_across_A": "The shortest distance between an atom of the substrate and one of the film.", "interface_dipole_eV": "How far joining raises the film's levels against the substrate's, from where a common vacuum level puts them.", "standard_errors": "Rough allowances for tied endings, a field in a slab, charge in r²SCAN's bands or a semimetal's gap on the k-mesh. They aren't statistical, and leave out the method's own error."}, "search": ["the learned potential PET-MAD, with D3's dispersion, relaxed 32 placings of 2 pairs of endings, and has a work of separation of 0.45 J/m² for this one", "CdZnTe₂ ends, before relaxing and in one cell of its face, in CdTe, ZnTe at 2.2 Å", "BaAgSb ends, before relaxing and in one cell of its face, in Ag, Sb at 1.4 Å, Ba₂ at 2.8 Å", "CdZnTe₂'s indices are on its ordered cell's axes, and its (100) is the (110) face of its parent zincblende"], "other_endings": ["in the same DFT with CdZnTe₂ ending in ZnTe, CdTe at 2.2 Å, which ranks 0.05 J/m² behind: valence offset +1.35 eV, conduction offset +0.17 eV, dipole −0.55 eV and work of separation 0.38 J/m², with a bare ionisation energy of 5.42 eV for CdZnTe₂ and Ag–Zn nearest across (its joined cell's furthest atom, of Zn, moved 1.04 Å; less sure, for charge in r²SCAN's own bands)", "another pair of endings ties with the first, in this ranking or in the potential's alone, so its values could have come first"], "bonding": "shortest distance across 2.68 Å (Ag–Te, the film's atom first); contacts within 1.17 times their covalent radii and 0.7 Å of both atoms' shortest: Ag–Te 2.1 per nm² at 2.68–3.02 Å, Ag–Cd 2.8 per nm² at 2.70–3.19 Å, Sb–Cd 2.1 per nm² at 2.92–3.22 Å, Ba–Te 0.7 per nm² at 3.84 Å", "structure": {"cell_A": [[-8.861, 6.381, 0.0], [-4.431, -12.761, 0.0], [0.0, 0.0, 60.48]], "symbols": "Zn Te Cd Te Zn Te Cd Te Zn Te Cd Te Zn Te Cd Te Zn Te Cd Te Zn Te Cd Te Zn Te Cd Te Zn Te Cd Te Zn Te Cd Te Zn Te Cd Te Zn Te Cd Te Zn Te Cd Te Zn Te Cd Te Zn Te Cd Te Zn Te Cd Te Zn Te Cd Te Zn Te Cd Te Zn Te Cd Te Zn Te Cd Te Zn Te Cd Te Zn Te Cd Te Zn Te Cd Te Zn Te Cd Te Zn Te Cd Te Zn Te Cd Te Ag Sb Ba Ba Ag Sb Ag Sb Ba Ba Ag Sb Ag Sb Ba Ba Ag Sb Ag Sb Ba Ba Ag Sb Ag Sb Ba Ba Ag Sb Ag Sb Ba Ba Sb Ag Ag Sb Ba Ba Ag Sb Ag Sb Ba Ba Ag Sb Ag Sb Ba Ba Ag Sb Ag Sb Ba Ba Ag Sb Ag Sb Ba Ba Ag Sb Ag Sb Ba Ba Sb Ag Ag Sb Ba Ba Ag Sb Ag Sb Ba Ba Ag Sb Ag Sb Ba Ba Ag Sb Ag Sb Ba Ba Ag Sb Ag Sb Ba Ba Ag Sb Ag Sb Ba Ba Sb Ag", "substrate_atoms": 100, "positions_from_the_learned_potential_A": [[-6.65, -3.6, 7.42], [-8.86, -4.74, 6.63], [-8.86, -6.29, 8.98], [-6.65, -1.66, 9.15], [-6.65, -3.19, 11.3], [-8.86, -4.65, 11.3], [-8.86, -6.38, 13.52], [-6.65, -1.73, 13.52], [-6.65, -3.19, 15.73], [-8.86, -4.65, 15.73], [-8.86, -6.38, 17.95], [-6.65, -1.73, 17.95], [-6.65, -3.19, 20.16], [-8.86, -4.65, 20.16], [-8.87, -6.47, 22.27], [-6.65, -1.61, 22.29], [-6.62, -3.21, 24.32], [-8.9, -4.63, 24.44], [-9.1, -6.75, 26.14], [-6.45, -2.19, 26.7], [-6.65, 2.78, 7.42], [-8.86, 1.64, 6.63], [-8.86, 0.09, 8.98], [-6.65, 4.72, 9.15], [-6.65, 3.19, 11.3], [-8.86, 1.73, 11.3], [-8.86, 0.0, 13.52], [-6.65, 4.65, 13.52], [-6.65, 3.19, 15.73], [-8.86, 1.73, 15.73], [-8.86, 0.0, 17.95], [-6.65, 4.65, 17.95], [-6.65, 3.19, 20.16], [-8.86, 1.73, 20.16], [-8.86, 0.12, 22.44], [-6.65, 4.6, 22.47], [-6.64, 3.31, 24.85], [-8.8, 1.77, 24.72], [-8.7, -0.44, 26.45], [-6.74, 4.6, 27.22], [-2.22, -3.6, 7.42], [-4.43, -4.74, 6.63], [-4.43, -6.29, 8.98], [-2.22, -1.66, 9.15], [-2.22, -3.19, 11.3], [-4.43, -4.65, 11.3], [-4.43, -6.38, 13.52], [-2.22, -1.73, 13.52], [-2.22, -3.19, 15.73], [-4.43, -4.65, 15.73], [-4.43, -6.38, 17.95], [-2.22, -1.73, 17.95], [-2.22, -3.19, 20.16], [-4.43, -4.65, 20.16], [-4.42, -6.41, 22.31], [-2.22, -1.74, 22.45], [-2.08, -3.03, 24.81], [-4.35, -4.52, 24.43], [-4.73, -6.68, 26.01], [-2.05, -1.83, 27.17], [-6.65, -9.98, 7.42], [-4.43, 1.64, 6.63], [-4.43, 0.09, 8.98], [-6.65, -8.04, 9.15], [-6.65, -9.57, 11.3], [-4.43, 1.73, 11.3], [-4.43, 0.0, 13.52], [-6.65, -8.11, 13.52], [-6.65, -9.57, 15.73], [-4.43, 1.73, 15.73], [-4.43, 0.0, 17.95], [-6.65, -8.11, 17.95], [-6.65, -9.57, 20.16], [-4.43, 1.73, 20.16], [-4.38, 0.08, 22.45], [-6.63, -8.16, 22.45], [-6.69, -9.65, 24.67], [-4.49, 1.69, 24.78], [-4.35, -0.23, 26.9], [-6.83, -8.13, 26.96], [-11.08, -3.6, 7.42], [-4.43, -11.12, 6.63], [-4.43, -12.67, 8.98], [-11.08, -1.66, 9.15], [-11.08, -3.19, 11.3], [-4.43, -11.03, 11.3], [0.0, 0.0, 13.52], [-11.08, -1.73, 13.52], [-11.08, -3.19, 15.73], [-4.43, -11.03, 15.73], [0.0, 0.0, 17.95], [-11.08, -1.73, 17.95], [-11.08, -3.19, 20.16], [-4.43, -11.03, 20.16], [-8.86, 6.35, 22.36], [-11.04, -1.69, 22.24], [-11.21, -3.36, 24.24], [-4.51, -11.15, 24.67], [-4.4, -12.55, 27.18], [-11.17, -1.58, 26.09], [-7.0, -5.69, 53.85], [-4.78, -4.63, 52.85], [-12.51, -5.69, 51.37], [-5.92, -7.8, 51.37], [-9.22, -6.74, 50.07], [-2.57, 1.76, 50.18], [-4.78, -9.93, 48.71], [-7.0, -5.68, 48.71], [-10.32, -4.62, 47.32], [-3.68, -6.74, 47.32], [-7.0, -5.68, 45.94], [-4.78, -9.93, 45.93], [-11.43, -2.49, 44.57], [-4.78, -4.61, 44.57], [-12.54, -5.68, 43.18], [-5.89, -7.81, 43.18], [-9.22, -6.74, 41.8], [-2.57, 1.76, 41.79], [-4.79, -9.93, 40.43], [-7.0, -5.68, 40.43], [-10.32, -4.62, 39.04], [-3.68, -6.74, 39.04], [-7.0, -5.68, 37.66], [-4.78, -9.93, 37.65], [-11.43, -2.49, 36.29], [-4.78, -4.61, 36.29], [-12.54, -5.68, 34.9], [-5.89, -7.81, 34.9], [-9.18, -6.75, 33.52], [-2.59, 1.82, 33.51], [-4.77, -10.12, 32.15], [-6.98, -5.66, 32.04], [-10.28, -4.66, 30.9], [-3.66, -6.79, 30.88], [-4.53, -10.52, 29.41], [-11.43, -2.59, 28.55], [-7.0, 4.95, 53.85], [-9.21, -6.76, 52.85], [-3.65, -1.44, 51.37], [-5.92, 2.83, 51.37], [-9.22, 3.89, 50.07], [-7.0, -0.36, 50.18], [-4.78, 0.7, 48.71], [-7.0, 4.96, 48.71], [-1.46, -0.36, 47.32], [-8.11, -8.87, 47.32], [-7.0, 4.96, 45.94], [-4.78, 0.7, 45.93], [-2.57, 1.77, 44.57], [-9.21, -6.74, 44.57], [-3.68, -1.42, 43.18], [-5.89, 2.83, 43.18], [-9.22, 3.89, 41.8], [-7.0, -0.36, 41.79], [-4.79, 0.7, 40.43], [-7.0, 4.96, 40.43], [-1.46, -0.36, 39.04], [-8.11, -8.87, 39.04], [-7.0, 4.96, 37.66], [-4.78, 0.7, 37.65], [-2.57, 1.77, 36.29], [-9.21, -6.74, 36.29], [-3.68, -1.42, 34.9], [-5.89, 2.83, 34.9], [-9.25, 3.92, 33.51], [-6.96, -0.37, 33.53], [-4.76, 0.68, 32.25], [-6.99, 4.98, 32.12], [-1.62, -0.55, 30.65], [-8.15, -8.74, 30.7], [-4.81, 0.99, 29.53], [-7.0, -10.8, 28.24], [-2.57, -3.56, 53.85], [-9.21, 3.88, 52.85], [-8.08, -3.56, 51.37], [-10.35, 0.71, 51.37], [-4.79, -4.62, 50.07], [-11.43, -2.49, 50.18], [-9.21, -1.43, 48.71], [-2.57, -3.55, 48.71], [-5.89, -2.49, 47.32], [-8.11, 1.76, 47.32], [-2.57, -3.55, 45.94], [-9.22, -1.43, 45.93], [-7.0, -0.36, 44.57], [-9.21, 3.89, 44.57], [-8.11, -3.55, 43.18], [-10.32, 0.7, 43.18], [-4.78, -4.62, 41.8], [-11.43, -2.49, 41.79], [-9.22, -1.42, 40.43], [-2.57, -3.55, 40.43], [-5.89, -2.49, 39.04], [-8.11, 1.76, 39.04], [-2.57, -3.55, 37.66], [-9.22, -1.43, 37.65], [-7.0, -0.36, 36.29], [-9.21, 3.89, 36.29], [-8.11, -3.55, 34.9], [-10.32, 0.7, 34.9], [-4.81, -4.6, 33.52], [-11.46, -2.5, 33.51], [-9.2, -1.37, 32.33], [-2.62, -3.58, 32.09], [-5.95, -2.48, 30.65], [-8.15, 1.95, 30.83], [-9.31, -1.22, 29.64], [-7.05, -0.08, 28.55]], "relaxed_positions_A": [[-6.65, -3.6, 7.42], [-8.86, -4.74, 6.63], [-8.86, -6.29, 8.98], [-6.65, -1.66, 9.15], [-6.65, -3.19, 11.3], [-8.86, -4.65, 11.3], [-8.86, -6.38, 13.52], [-6.65, -1.73, 13.52], [-6.65, -3.19, 15.73], [-8.86, -4.65, 15.73], [-8.86, -6.38, 17.95], [-6.65, -1.73, 17.95], [-6.65, -3.19, 20.16], [-8.86, -4.65, 20.16], [-8.88, -6.46, 22.3], [-6.66, -1.61, 22.27], [-6.63, -3.18, 24.33], [-8.91, -4.62, 24.44], [-9.09, -6.72, 26.16], [-6.5, -2.21, 26.71], [-6.65, 2.78, 7.42], [-8.86, 1.64, 6.63], [-8.86, 0.09, 8.98], [-6.65, 4.72, 9.15], [-6.65, 3.19, 11.3], [-8.86, 1.73, 11.3], [-8.86, 0.0, 13.52], [-6.65, 4.65, 13.52], [-6.65, 3.19, 15.73], [-8.86, 1.73, 15.73], [-8.86, 0.0, 17.95], [-6.65, 4.65, 17.95], [-6.65, 3.19, 20.16], [-8.86, 1.73, 20.16], [-8.87, 0.12, 22.47], [-6.66, 4.6, 22.45], [-6.64, 3.31, 24.86], [-8.79, 1.75, 24.75], [-8.78, -0.45, 26.55], [-6.76, 4.63, 27.18], [-2.22, -3.6, 7.42], [-4.43, -4.74, 6.63], [-4.43, -6.29, 8.98], [-2.22, -1.66, 9.15], [-2.22, -3.19, 11.3], [-4.43, -4.65, 11.3], [-4.43, -6.38, 13.52], [-2.22, -1.73, 13.52], [-2.22, -3.19, 15.73], [-4.43, -4.65, 15.73], [-4.43, -6.38, 17.95], [-2.22, -1.73, 17.95], [-2.22, -3.19, 20.16], [-4.43, -4.65, 20.16], [-4.43, -6.41, 22.33], [-2.23, -1.75, 22.43], [-2.06, -3.04, 24.8], [-4.36, -4.51, 24.42], [-4.78, -6.66, 26.01], [-2.08, -1.84, 27.14], [-6.65, -9.98, 7.42], [-4.43, 1.64, 6.63], [-4.43, 0.09, 8.98], [-6.65, -8.04, 9.15], [-6.65, -9.57, 11.3], [-4.43, 1.73, 11.3], [-4.43, 0.0, 13.52], [-6.65, -8.11, 13.52], [-6.65, -9.57, 15.73], [-4.43, 1.73, 15.73], [-4.43, 0.0, 17.95], [-6.65, -8.11, 17.95], [-6.65, -9.57, 20.16], [-4.43, 1.73, 20.16], [-4.39, 0.08, 22.47], [-6.64, -8.16, 22.43], [-6.7, -9.65, 24.68], [-4.49, 1.67, 24.79], [-4.39, -0.25, 26.95], [-6.85, -8.15, 26.95], [-11.08, -3.6, 7.42], [-4.43, -11.12, 6.63], [-4.43, -12.67, 8.98], [-11.08, -1.66, 9.15], [-11.08, -3.19, 11.3], [-4.43, -11.03, 11.3], [0.0, 0.0, 13.52], [-11.08, -1.73, 13.52], [-11.08, -3.19, 15.73], [-4.43, -11.03, 15.73], [0.0, 0.0, 17.95], [-11.08, -1.73, 17.95], [-11.08, -3.19, 20.16], [-4.43, -11.03, 20.16], [-8.87, 6.34, 22.38], [-11.04, -1.68, 22.22], [-11.24, -3.36, 24.24], [-4.52, -11.16, 24.67], [-4.44, -12.53, 27.22], [-11.23, -1.58, 26.1], [-6.99, -5.68, 53.85], [-4.77, -4.63, 52.85], [-12.5, -5.69, 51.38], [-5.91, -7.8, 51.37], [-9.21, -6.74, 50.08], [-2.56, 1.77, 50.18], [-4.77, -9.93, 48.72], [-6.99, -5.67, 48.72], [-10.31, -4.61, 47.33], [-3.67, -6.74, 47.33], [-6.99, -5.68, 45.94], [-4.78, -9.93, 45.94], [-11.42, -2.48, 44.58], [-4.77, -4.61, 44.58], [-12.53, -5.68, 43.19], [-5.88, -7.8, 43.19], [-9.21, -6.74, 41.8], [-2.56, 1.77, 41.8], [-4.78, -9.93, 40.44], [-6.99, -5.67, 40.44], [-10.31, -4.61, 39.05], [-3.67, -6.74, 39.05], [-6.99, -5.68, 37.66], [-4.78, -9.93, 37.66], [-11.42, -2.48, 36.3], [-4.77, -4.61, 36.3], [-12.53, -5.68, 34.91], [-5.88, -7.8, 34.91], [-9.17, -6.74, 33.52], [-2.57, 1.81, 33.5], [-4.74, -10.12, 32.15], [-6.96, -5.66, 32.04], [-10.25, -4.66, 30.91], [-3.65, -6.75, 30.86], [-4.49, -10.53, 29.4], [-11.36, -2.6, 28.57], [-6.99, 4.95, 53.85], [-9.2, -6.75, 52.85], [-3.64, -1.43, 51.38], [-5.91, 2.84, 51.37], [-9.21, 3.9, 50.08], [-6.99, -0.36, 50.18], [-4.77, 0.7, 48.72], [-6.99, 4.96, 48.72], [-1.45, -0.36, 47.33], [-8.1, -8.87, 47.33], [-6.99, 4.96, 45.94], [-4.78, 0.7, 45.94], [-2.56, 1.77, 44.58], [-9.2, -6.74, 44.58], [-3.67, -1.42, 43.19], [-5.88, 2.83, 43.19], [-9.21, 3.9, 41.8], [-6.99, -0.36, 41.8], [-4.78, 0.71, 40.44], [-6.99, 4.96, 40.44], [-1.45, -0.36, 39.05], [-8.1, -8.87, 39.05], [-6.99, 4.96, 37.66], [-4.78, 0.7, 37.66], [-2.56, 1.77, 36.3], [-9.2, -6.74, 36.3], [-3.67, -1.42, 34.91], [-5.88, 2.83, 34.91], [-9.24, 3.93, 33.51], [-6.95, -0.37, 33.54], [-4.76, 0.68, 32.26], [-6.98, 4.98, 32.12], [-1.6, -0.5, 30.71], [-8.13, -8.73, 30.73], [-4.8, 1.03, 29.54], [-6.95, -10.87, 28.25], [-2.56, -3.56, 53.85], [-9.2, 3.88, 52.85], [-8.07, -3.56, 51.38], [-10.34, 0.71, 51.37], [-4.78, -4.61, 50.08], [-11.42, -2.49, 50.18], [-9.2, -1.42, 48.72], [-2.56, -3.55, 48.72], [-5.88, -2.48, 47.33], [-8.1, 1.77, 47.33], [-2.56, -3.55, 45.94], [-9.21, -1.42, 45.94], [-6.99, -0.36, 44.58], [-9.2, 3.9, 44.58], [-8.1, -3.55, 43.19], [-10.31, 0.71, 43.19], [-4.77, -4.61, 41.8], [-11.42, -2.49, 41.8], [-9.21, -1.42, 40.44], [-2.56, -3.55, 40.44], [-5.88, -2.48, 39.05], [-8.1, 1.77, 39.05], [-2.56, -3.55, 37.66], [-9.21, -1.42, 37.66], [-6.99, -0.36, 36.3], [-9.2, 3.9, 36.3], [-8.1, -3.55, 34.91], [-10.31, 0.71, 34.91], [-4.81, -4.6, 33.52], [-11.46, -2.5, 33.51], [-9.21, -1.36, 32.35], [-2.62, -3.56, 32.09], [-5.91, -2.48, 30.7], [-8.17, 1.94, 30.87], [-9.3, -1.16, 29.65], [-7.02, -0.05, 28.57]], "largest_force_eV_per_A": 0.05}, "notes_on_the_results": {"warnings": ["In the slab of BaAgSb, the elements' potentials have shifted from the bulk's by amounts that differ by 0.26 eV, and their mean places its edges."]}, "run_times": ["structure search with the learned potential PET-MAD and D3 (208 atoms): 372 s on 16 vCPUs (AMD EPYC).", "r²SCAN+rVV10 potentials and edges of a bulk crystal in our DFT code, 2 runs (4 to 6 atoms): 5 to 6 s each on 16 vCPUs (AMD EPYC).", "HSE06 band edges of a bulk crystal in our DFT code, 2 runs (4 to 6 atoms): 8 to 11 s each on 16 vCPUs (AMD EPYC).", "r²SCAN+rVV10 relaxation of a slab in our DFT code, 5 runs (100 to 208 atoms): 75 to 1,315 s each on 16 vCPUs (AMD EPYC).", "r²SCAN+rVV10 single point of a slab in our DFT code, 5 runs (100 to 208 atoms): 78 to 532 s each on 16 vCPUs (AMD EPYC)."]}